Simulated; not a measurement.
{"series": "Reactions of InHCl2 in the gas: exchange at In–Cl", "what_changes": "the other molecule", "about": "These values are gathered from the members' own records, and the series may have further members that aren't given here. A pair of members is compared in the methods that have both. The methods disagree on it if two put it in opposite orders, each by more than any stated margin, and it's otherwise too close to tell if one is within that margin. Signs are counted likewise. A percentage is null where the mean size is within the margin. Agreement between methods doesn't show that they're right.", "quantities": [{"quantity": "the reaction's enthalpy at 298 K, in kJ/mol", "methods_and_checks": ["Single points in def2-TZVPD in PySCF, on ωB97X-D3(BJ) structures (or in a few cases ωB97X-V's) that the learned potential OrbMol-v2 proposed, with harmonic thermal terms. Each is one reaction of free molecules in the gas, which was listed by rule, and the pair may react faster in another way. Against measurements on small molecules, ωB97M-V missed three of our five marks. Its reaction enthalpies are off by 7 kJ/mol on average (8%) in 27 cases with no transition metal, which passed, and by 20 (24%) in 14 with one, which missed. Its 16 rates of abstraction are off threefold on average, which passed. Its 12 other rates are off twentyfold, and their changes between like cases by 106%, which missed. The worst are its only two of transition metals: Ti(NMe2)4 with NH3 is ten million times too slow, for no known reason, and Fe(CO)4 with H2, which changes spin, 20,000 times too fast. Its 20 activation energies are off by 7 kJ/mol (42%), which missed. In that order CCSD(T), which lacks that Ti case, is off by 6%, 16%, elevenfold, eightfold and 21%. Four more cases have no calculated rate. Nearly all the rates are of silanes and germanes, and none is of Mo, W, Ru, Rh or Ir, nor of an exchange between centres, a silylation, an addition to an oxo or a transfer of O."], "members": [{"member": "InHCl2 + AlH3 → InH2Cl + AlH2Cl", "note": "Its own record has doubts.", "ωB97M-V": -57.4, "PW6B95-D3(BJ)": -55.0, "PBE0-D3(BJ)": -56.0, "r²SCAN-D4": -58.4}, {"member": "InHCl2 + BH3 → InH2Cl + BH2Cl", "ωB97M-V": 6.8, "PW6B95-D3(BJ)": 6.7, "PBE0-D3(BJ)": 4.2, "r²SCAN-D4": 5.7}, {"member": "InHCl2 + H2 → InH2Cl + HCl", "ωB97M-V": 93.4, "PW6B95-D3(BJ)": 98.4, "PBE0-D3(BJ)": 93.5, "r²SCAN-D4": 100.7}, {"member": "InHCl2 + SiH4 → InH2Cl + SiH3Cl", "ωB97M-V": 18.9, "PW6B95-D3(BJ)": 22.3, "PBE0-D3(BJ)": 20.4, "r²SCAN-D4": 21.8}], "agreement": {"margin": 4.0, "all methods": {"on_each_member's_sign": {"agree": 4, "disagree": 0}, "on_each_pair's_order": {"agree": 6, "disagree": 0}}, "PW6B95-D3(BJ) against ωB97M-V": {"on_each_member's_sign": {"agree": 4, "disagree": 0}, "on_each_pair's_order": {"agree": 6, "disagree": 0}, "mean_difference": 2.68, "mean_absolute_difference_as_percent_of_the_mean_size": 6.2, "mean_absolute_difference_in_changes_between_members_as_percent_of_their_mean_size": 3.5}, "PBE0-D3(BJ) against ωB97M-V": {"on_each_member's_sign": {"agree": 4, "disagree": 0}, "on_each_pair's_order": {"agree": 6, "disagree": 0}, "mean_difference": 0.1, "mean_absolute_difference_as_percent_of_the_mean_size": 3.2, "mean_absolute_difference_in_changes_between_members_as_percent_of_their_mean_size": 2.9}, "r²SCAN-D4 against ωB97M-V": {"on_each_member's_sign": {"agree": 4, "disagree": 0}, "on_each_pair's_order": {"agree": 6, "disagree": 0}, "mean_difference": 2.02, "mean_absolute_difference_as_percent_of_the_mean_size": 7.0, "mean_absolute_difference_in_changes_between_members_as_percent_of_their_mean_size": 6.3}}}, {"quantity": "the enthalpy of the fastest path's highest saddle over the free reactants at 298 K, in kJ/mol", "methods_and_checks": ["Single points in def2-TZVPD in PySCF, on ωB97X-D3(BJ) structures (or in a few cases ωB97X-V's) that the learned potential OrbMol-v2 proposed, with harmonic thermal terms. Each is one reaction of free molecules in the gas, which was listed by rule, and the pair may react faster in another way. Against measurements on small molecules, ωB97M-V missed three of our five marks. Its reaction enthalpies are off by 7 kJ/mol on average (8%) in 27 cases with no transition metal, which passed, and by 20 (24%) in 14 with one, which missed. Its 16 rates of abstraction are off threefold on average, which passed. Its 12 other rates are off twentyfold, and their changes between like cases by 106%, which missed. The worst are its only two of transition metals: Ti(NMe2)4 with NH3 is ten million times too slow, for no known reason, and Fe(CO)4 with H2, which changes spin, 20,000 times too fast. Its 20 activation energies are off by 7 kJ/mol (42%), which missed. In that order CCSD(T), which lacks that Ti case, is off by 6%, 16%, elevenfold, eightfold and 21%. Four more cases have no calculated rate. Nearly all the rates are of silanes and germanes, and none is of Mo, W, Ru, Rh or Ir, nor of an exchange between centres, a silylation, an addition to an oxo or a transfer of O."], "members": [{"member": "InHCl2 + H2 → InH2Cl + HCl", "ωB97M-V": 126.4, "PW6B95-D3(BJ)": 124.9, "PBE0-D3(BJ)": 111.2, "r²SCAN-D4": 109.3}, {"member": "InHCl2 + SiH4 → InH2Cl + SiH3Cl", "ωB97M-V": 77.2, "PW6B95-D3(BJ)": 73.0, "PBE0-D3(BJ)": 67.6, "r²SCAN-D4": 67.8}], "agreement": {"margin": 4.0, "all methods": {"on_each_member's_sign": {"agree": 2, "disagree": 0}, "on_each_pair's_order": {"agree": 1, "disagree": 0}}, "PW6B95-D3(BJ) against ωB97M-V": {"on_each_member's_sign": {"agree": 2, "disagree": 0}, "on_each_pair's_order": {"agree": 1, "disagree": 0}, "mean_difference": -2.85, "mean_absolute_difference_as_percent_of_the_mean_size": 2.8, "mean_absolute_difference_in_changes_between_members_as_percent_of_their_mean_size": 5.5}, "PBE0-D3(BJ) against ωB97M-V": {"on_each_member's_sign": {"agree": 2, "disagree": 0}, "on_each_pair's_order": {"agree": 1, "disagree": 0}, "mean_difference": -12.4, "mean_absolute_difference_as_percent_of_the_mean_size": 12.2, "mean_absolute_difference_in_changes_between_members_as_percent_of_their_mean_size": 11.4}, "r²SCAN-D4 against ωB97M-V": {"on_each_member's_sign": {"agree": 2, "disagree": 0}, "on_each_pair's_order": {"agree": 1, "disagree": 0}, "mean_difference": -13.3, "mean_absolute_difference_as_percent_of_the_mean_size": 13.0, "mean_absolute_difference_in_changes_between_members_as_percent_of_their_mean_size": 15.7}}}]}